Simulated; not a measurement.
{"formula": "BaSrTi2O6", "space_group": "Fm-3m", "property": "relaxed structure and ground state", "method": {"name": "rVV10", "program": "VASP 6.6.1", "in_general": "The crystal is relaxed with density functional theory in VASP, a plane-wave PAW code, using rVV10, a nonlocal van der Waals functional, with spin. DFT starts from a learned potential's guess (PET-MAD or PET-OMat) where that lies near the starting structure, and from the starting structure too where the guess goes far. A few collinear magnetic orders are tried wherever a moment survives, and the relaxation keeps the starting symmetry unless such an order lowers it. All this is at 0 K, for perfectly ordered crystals, without zero-point energy, spin–orbit coupling or a Hubbard U. VASP gives the energies, forces and stresses, and our own optimiser moves the atoms and the cell, with the stress corrected for the finite cutoff.", "caveats": ["The real crystal has Ba and Sr at random. This is an ordered cubic model of it, in which they alternate."]}, "structure": {"cell": {"a": 7.985}, "sites": [["Ba", "4a", 0, 0, 0], ["Sr", "4b", 0.5, 0.5, 0.5], ["Ti", "8c", 0.25, 0.25, 0.25], ["O", "24d", 0, 0.25, 0.25]], "relaxed_in": "rVV10", "starting_structure": "a guess, made by putting Sr on some of the Ba sites of a supercell of BaTiO3", "before_relaxation": {"space_group": "Fm-3m", "cell": {"a": 7.899}, "sites": [["Ba", "4a", 0, 0, 0], ["Sr", "4b", 0.5, 0.5, 0.5], ["Ti", "8c", 0.25, 0.25, 0.25], ["O", "24d", 0, 0.25, 0.25]]}}, "values": {"volume_Å3_per_atom": 12.73, "density_g_per_cm3": 5.44, "formation_energy_eV_per_atom": -3.358, "band_gap_eV": 1.77, "least_direct_gap_eV": 1.77, "magnetic_order": "none"}, "notes_on_the_results": {"notes": ["Relaxed BaSrTi₂O₆: space group Fm-3m, 10 atoms in the primitive cell, 12.73 Å³ per atom, 5.44 g/cm³", "Neighbours: Ba has 12 O at 2.82 Å [BaO₁₂ cuboctahedron]. Sr has 12 O at 2.82 Å [SrO₁₂ cuboctahedron]. Ti has 6 O at 2.00 Å [TiO₆ octahedron]. O has 2 Ti at 2.00 Å (180° apart), 2 Ba at 2.82 Å and 2 Sr at 2.82 Å. The shortest Ba–Ti distance is 3.46 Å, Sr–Ti 3.46 Å, Ba–Sr 3.99 Å and Ti–Ti 3.99 Å.", "Formation energy: −3.358 eV per atom, from bcc Ba (space group Im-3m), fcc Sr (space group Fm-3m), hcp Ti (space group P6_3/mmc) and O₂ molecules.", "Magnetism: no moments survive from a start with parallel spins.", "Band gap (rVV10): 1.77 eV, direct, at Γ."]}, "run_times": {"this_calculation": ["The learned potential PET-MAD, first guess at the structure, which DFT may not use (10 atoms): 14 s on 4 vCPUs (AMD EPYC).", "VASP, rVV10 single point, 2 runs (10 atoms): 51 s (6×6×6 k-mesh) and 58 s (4×4×4 k-mesh, spin-polarised, light settings) on 16 vCPUs (AMD EPYC).", "The learned potential PET-OMat, finite-difference Hessian to precondition DFT's relaxation (10 atoms): 13 s on 4 vCPUs (AMD EPYC).", "VASP, rVV10 relaxation (10 atoms, 4×4×4 k-mesh, 3 steps): 81 s on 16 vCPUs (AMD EPYC).", "VASP, rVV10 single point with band energies (10 atoms, 4×4×4 k-mesh, bands at 34 k-points): 51 s on 16 vCPUs (AMD EPYC).", "Together these used 66 vCPU-minutes."]}}